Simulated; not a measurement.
{"series": "Adsorption of the compounds MCl4 on fluorinated monoclinic ZrO₂(-111), with 18.0 F per nm²", "what_changes": "the central atom M", "about": "These values are gathered from the members' own records, and the series may have further members that aren't given here. A pair of members is compared in the methods that have both. The methods disagree on it if two put it in opposite orders, each by more than any stated margin, and it's otherwise too close to tell if one is within that margin. Signs are counted likewise. A percentage is null where the mean size is within the margin. Agreement between methods doesn't show that they're right.", "quantities": [{"quantity": "adsorption energy, in eV", "methods_and_checks": ["Plane-wave PAW DFT, with one adsorbate in a periodic slab's cell. A learned potential proposed the poses, r²SCAN+rVV10 relaxed the best, and the other functionals took its lowest structure, which they relaxed again on metals and left as it was elsewhere, so another form may be lower in them. Each value is for the lowest structure found in which the adsorbate stays whole, counted from the clean slab and the free adsorbate, and is negative for binding. A member that reacted in every start, or in effect in its lowest structure, is missing. Reactions weren't searched for and no barrier was calculated, so a member with no remark on a lower product may be only metastable too. Members can also differ in their cell, as each one's coverage shows, and unlike surfaces in their slab's thickness and in how fully they're ended."], "members": [{"member": "SiCl4", "note": "0.8 per nm²; no bond to the surface; counted from a metastable form of the clean slab; its class is unchecked against measurements", "r²SCAN+rVV10": -0.46, "rev-vdW-DF2": -0.35, "RPBE-D3": -0.37, "HSE06-D3": -0.59, "ωB97M-V": -0.5}, {"member": "TiCl4", "note": "0.8 per nm²; Cl bonded to the surface's Zr at 2.48 Å, with 1 Ti–Cl bond much stretched, with 3 Zr–F bonds of the slab opened; counted from a metastable form of the clean slab; its class is unchecked against measurements; its own record has a doubt", "r²SCAN+rVV10": -0.97, "rev-vdW-DF2": -0.66, "RPBE-D3": -0.39, "HSE06-D3": -1.21, "ωB97M-V": -1.04}, {"member": "HfCl4", "note": "0.8 per nm²; Cl bonded to the surface's Zr at 2.50 Å, with 1 Hf–Cl bond much stretched, with 2 Zr–F bonds of the slab opened; counted from a metastable form of the clean slab; its class is unchecked against measurements; its own record has a doubt", "r²SCAN+rVV10": -1.46, "rev-vdW-DF2": -1.1, "RPBE-D3": -0.78, "HSE06-D3": -1.69, "ωB97M-V": -1.58}], "agreement": {"margin": 0.05, "all methods": {"on_each_member's_sign": {"agree": 3, "disagree": 0}, "on_each_pair's_order": {"agree": 2, "disagree": 0, "too_close_to_tell": 1}}, "rev-vdW-DF2 against r²SCAN+rVV10": {"on_each_member's_sign": {"agree": 3, "disagree": 0}, "on_each_pair's_order": {"agree": 3, "disagree": 0}, "mean_difference": 0.26, "mean_absolute_difference_as_percent_of_the_mean_size": 27.0, "mean_absolute_difference_in_changes_between_members_as_percent_of_their_mean_size": 25.0}, "RPBE-D3 against r²SCAN+rVV10": {"on_each_member's_sign": {"agree": 3, "disagree": 0}, "on_each_pair's_order": {"agree": 2, "disagree": 0, "too_close_to_tell": 1}, "mean_difference": 0.45, "mean_absolute_difference_as_percent_of_the_mean_size": 46.7, "mean_absolute_difference_in_changes_between_members_as_percent_of_their_mean_size": 59.0}, "HSE06-D3 against r²SCAN+rVV10": {"on_each_member's_sign": {"agree": 3, "disagree": 0}, "on_each_pair's_order": {"agree": 3, "disagree": 0}, "mean_difference": -0.2, "mean_absolute_difference_as_percent_of_the_mean_size": 20.8, "mean_absolute_difference_in_changes_between_members_as_percent_of_their_mean_size": 11.0}, "ωB97M-V against r²SCAN+rVV10": {"on_each_member's_sign": {"agree": 3, "disagree": 0}, "on_each_pair's_order": {"agree": 3, "disagree": 0}, "mean_difference": -0.0767, "mean_absolute_difference_as_percent_of_the_mean_size": 8.0, "mean_absolute_difference_in_changes_between_members_as_percent_of_their_mean_size": 8.0}}}]}